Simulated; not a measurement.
{"series": "Thermal ALD on Rh(211) from Rh(C2H4)2(acac)", "what_changes": "the co-reactant", "about": "These values are gathered from the members' own records, and the series may have further members that aren't given here. A pair of members is compared in the methods that have both. The methods disagree on it if two put it in opposite orders, each by more than any stated margin, and it's otherwise too close to tell if one is within that margin. Signs are counted likewise. A percentage is null where the mean size is within the margin. Agreement between methods doesn't show that they're right.", "quantities": [{"quantity": "the lowest temperature at which the film grows, limited or not, in K", "methods_and_checks": ["Our own mean-field simulations of thermal ALD on one face of the film, every 25 °C from 50 to 650 °C, with rate constants from plane-wave DFT: rev-vdW-DF2's structures and vibrations, and each functional's single points. Doses are 10 Pa of the precursor for 2 s and 100 Pa of each co-reactant for 10 s. optB88-vdW is close kin to rev-vdW-DF2, and RPBE has no dispersion, which can give a molecule a false barrier to landing. The model has only the film's own surface and buries free carbon only where a quantity says so, so it can miss the decomposition that ends a real window. It assumes that by-products never return, so that an uphill cycle can run, that a dose of Si or B limits itself, and that just one layer of a compound film can react in a cycle, and mixes freely. It also assumes that H and a co-reactant's own species don't crowd the precursor's, though in DFT's layers they do. Many windows rest on that, so a note gives rev-vdW-DF2's value with shared crowding where it differs. Each cycle has its own list of steps, whose choice can change a carbon-bearing precursor's growth hundreds of times, and decide whether there is any. A full layer can jam, since a step's products need their whole size in it, which can give a false lack of growth. Growth can be very sensitive to those sizes: making one residue 7% smaller cut one cycle's a hundredfold, and giving fragments that differ only in H their own sizes, in place of one, moved some onsets by over 200 K, in several functionals alike. Growth counts as the film's where it's near its composition, the precursor doesn't go on depositing with its residues, and no one foreign solid stays favoured, with over one atom a nm² of its foreign elements on the face, through all the doses (in unlimited growth, the precursor's) of the last cycle, or of most of the last ones where they swing. One usually is after some dose, so a real film may be impure. Growth doesn't count as self-limited where a longer dose of the precursor, or of a co-reactant with Al or Zn, was found to raise the deposit steeply, to several layers. All four functionals put every checked deposition from a halide, a carbonyl or RuO4 too far uphill, by about half of its enthalpy's mean size, so a lack of growth, or etching, may be false even where they agree. This model missed our pass mark against published processes (70% of each outcome right, and temperatures within 50 K, better than guessing their median and 75% in order). So did an earlier version, whose cases guided its changes. It ran at its own doses, on flat faces, and is fitted to no case, but wasn't built blind to any. Growth counted, self-limited or not, at any temperature that the paper tried, unless one foreign solid stayed favoured. The figures are rev-vdW-DF2's. Its new cases are too few for a pass. Of 6 processes that grew the metal, it grew it in 3, but all of those are just old cases with one more dose. In 6 that grew an oxide or a nitride, it grew no metal, but nothing else either. For 7 precursors, its temperatures of decomposition were a mean 219 K from the published ones (42% of the absolute temperature; +162 K with its sign), or 120 K (23%; +40 K) if their carbon can become graphite, against 85 K for guessing their median. Many of the published ones are only upper bounds, and one is disputed. On the old cases, which are no test of the changes, it grew the metal in 19 of the 24 that did (RPBE in 4, and rev-vdW-DF2 in 2 if every adsorbate crowds every other), and wrongly in 3 of the 11 that didn't. It was off by 78 K (16%; +58 K) in 18 lowest reported temperatures of growth, against 47 K for guessing, and by 267 K (50%; +255 K) in 8 of decomposition, or 126 K (24%; +37 K) with graphite, against 86 K. Temperatures outside 50 to 650 °C count as those ends, and without graphite 9 of the 15 precursors didn't decompose below 650 °C. Most of the processes that grew the metal burn the ligands of Ru, Rh or Ir, and none confirms the model's growth from a chloride, or of a silicide or an aluminide. The model also missed our pass mark on published processes for Co, Cu, Ni, Pt, W and four nitrides, with no silicide or aluminide among them. They were listed beforehand, but the model was then changed after runs on closely related cycles, and a few weren't calculated. In rev-vdW-DF2 it grew the metal in 13 of 15 that did (7 if every adsorbate crowds every other, and 4 in RPBE), though two of those were only a Cu precursor's own decomposition. The count stayed at 13 until more of nitrogen's steps were added, which made it 14, but that came after these results had been seen, so the gain is no test. It grew the metal in just 2 of 12 more that had been set aside as poorer tests. It grew a conducting nitride in 2 of 10 that did, and only from 450 °C. Of 28 that gave an oxide, another nitride or nothing, it wrongly grew the conductor in 11 (4 with that crowding), and nothing in 14. With O₂ or O₃ as the only co-reactant, all 12 processes of Co, Cu, Ni and W really gave oxides, but it gave the metal in 7. It was off by a mean 122 K (23% of the absolute temperature; +89 K with its sign) in 11 lowest reported temperatures of growth, most of all on the nitrides, against 79 K for guessing their median. In 11 temperatures of decomposition, many only bounds and none on Cu or Ni, it was off by 264 K (51%; +264 K), or 135 K (26%; +84 K) with graphite, against 66 K. Those figures count as 650 °C the 2 that didn't grow below that, and the 7 that didn't decompose (1 with graphite)."], "members": [{"member": "Al(CH3)3", "note": "None up to 923 K in rev-vdW-DF2, r²SCAN+rVV10, optB88-vdW and RPBE. In the model all sites are alike, and each fragment and top has the best place that was found, so on this face every site can act as the step's edge, and the terraces have no paths of their own. The precursor's carbon has no sink in the model's main runs, so any that stays shuts the face, and limits the growth by assumption. A lack of deposition by the precursor alone, or a window's upper end, is therefore no sign that it's stable. In the other limit, if its carbon can also become graphite with no barrier, which may be too easy, the precursor alone first goes on depositing at 150 °C in rev-vdW-DF2. Only bare C atoms and chains become graphite, so any other fragments can jam the face, and delay that by over 100 K. Near or below the simulated amounts of C*, DFT's layers rebuild the face or react, so their saturation is unsure, and a real face may go on reacting."}, {"member": "B2H6", "note": "None up to 923 K in rev-vdW-DF2, r²SCAN+rVV10, optB88-vdW and RPBE. In the model all sites are alike, and each fragment and top has the best place that was found, so on this face every site can act as the step's edge, and the terraces have no paths of their own. The precursor's carbon has no sink in the model's main runs, so any that stays shuts the face, and limits the growth by assumption. A lack of deposition by the precursor alone, or a window's upper end, is therefore no sign that it's stable. In the other limit, if its carbon can also become graphite with no barrier, which may be too easy, the precursor alone first goes on depositing at 150 °C in rev-vdW-DF2. Only bare C atoms and chains become graphite, so any other fragments can jam the face, and delay that by over 100 K. Near or below the simulated amounts of B* and C*, DFT's layers rebuild the face or react, so their saturation is unsure, and a real face may go on reacting."}, {"member": "CH3OH", "note": "None up to 923 K in rev-vdW-DF2, r²SCAN+rVV10, optB88-vdW and RPBE. In the model all sites are alike, and each fragment and top has the best place that was found, so on this face every site can act as the step's edge, and the terraces have no paths of their own. The precursor's carbon has no sink in the model's main runs, so any that stays shuts the face, and limits the growth by assumption. A lack of deposition by the precursor alone, or a window's upper end, is therefore no sign that it's stable. In the other limit, if its carbon can also become graphite with no barrier, which may be too easy, the precursor alone first goes on depositing at 150 °C in rev-vdW-DF2. Only bare C atoms and chains become graphite, so any other fragments can jam the face, and delay that by over 100 K. Near or below the simulated amounts of C*, DFT's layers rebuild the face or react, so their saturation is unsure, and a real face may go on reacting."}, {"member": "H2", "note": "None up to 923 K in RPBE. With shared crowding, 448 K. The cycles already deposit from 398 K in rev-vdW-DF2 (solid C) and 398 K in optB88-vdW (solid C), and only the favouring of that solid keeps this from counting. How much of it would form wasn't calculated. At 275 °C rev-vdW-DF2 favours solid C after Rh(C2H4)2(acac), by 0.89 eV an atom. The model keeps such atoms on top, for another dose to remove, so a real film may be less pure, or that solid. In the model all sites are alike, and each fragment and top has the best place that was found, so on this face every site can act as the step's edge, and the terraces have no paths of their own. The precursor's carbon has no sink in the model's main runs, so any that stays shuts the face, and limits the growth by assumption. A lack of deposition by the precursor alone, or a window's upper end, is therefore no sign that it's stable. In the other limit, if its carbon can also become graphite with no barrier, which may be too easy, the precursor alone first goes on depositing at 150 °C in rev-vdW-DF2. Only bare C atoms and chains become graphite, so any other fragments can jam the face, and delay that by over 100 K. At 100 °C in optB88-vdW the cycles don't settle, but swing, and their mean is given. Such swings need the model's uniform layer, and may not be real. Near or below the simulated amounts of C*, DFT's layers rebuild the face or react, so their saturation is unsure, and a real face may go on reacting.", "rev-vdW-DF2": 423.0, "r²SCAN+rVV10": 348.0, "optB88-vdW": 448.0}, {"member": "H2O", "note": "None up to 923 K in RPBE. With shared crowding, 698 K. The cycles already deposit from 423 K in rev-vdW-DF2 (solid C), 448 K in r²SCAN+rVV10 (solid C) and 398 K in optB88-vdW (solid C), and only the favouring of that solid keeps this from counting. How much of it would form wasn't calculated. At 300 °C rev-vdW-DF2 favours solid C after Rh(C2H4)2(acac), by 0.88 eV an atom. The model keeps such atoms on top, for another dose to remove, so a real film may be less pure, or that solid. In the model all sites are alike, and each fragment and top has the best place that was found, so on this face every site can act as the step's edge, and the terraces have no paths of their own. The precursor's carbon has no sink in the model's main runs, so any that stays shuts the face, and limits the growth by assumption. A lack of deposition by the precursor alone, or a window's upper end, is therefore no sign that it's stable. In the other limit, if its carbon can also become graphite with no barrier, which may be too easy, the precursor alone first goes on depositing at 150 °C in rev-vdW-DF2. Only bare C atoms and chains become graphite, so any other fragments can jam the face, and delay that by over 100 K. Near or below the simulated amounts of C*, DFT's layers rebuild the face or react, so their saturation is unsure, and a real face may go on reacting.", "rev-vdW-DF2": 473.0, "r²SCAN+rVV10": 473.0, "optB88-vdW": 448.0}, {"member": "HCOOH", "note": "None up to 923 K in RPBE. With shared crowding, 573 K. The cycles already deposit from 423 K in rev-vdW-DF2 (solid C), 448 K in r²SCAN+rVV10 (solid C) and 423 K in optB88-vdW (solid C), and only the favouring of that solid keeps this from counting. How much of it would form wasn't calculated. At 375 °C rev-vdW-DF2 favours solid C after Rh(C2H4)2(acac), by 0.84 eV an atom. The model keeps such atoms on top, for another dose to remove, so a real film may be less pure, or that solid. In the model all sites are alike, and each fragment and top has the best place that was found, so on this face every site can act as the step's edge, and the terraces have no paths of their own. The precursor's carbon has no sink in the model's main runs, so any that stays shuts the face, and limits the growth by assumption. A lack of deposition by the precursor alone, or a window's upper end, is therefore no sign that it's stable. In the other limit, if its carbon can also become graphite with no barrier, which may be too easy, the precursor alone first goes on depositing at 150 °C in rev-vdW-DF2. Only bare C atoms and chains become graphite, so any other fragments can jam the face, and delay that by over 100 K.", "rev-vdW-DF2": 598.0, "r²SCAN+rVV10": 623.0, "optB88-vdW": 598.0}, {"member": "N2H4", "note": "None up to 923 K in RPBE. With shared crowding, 648 K. The cycles already deposit from 398 K in rev-vdW-DF2 (solid C), 423 K in r²SCAN+rVV10 (solid C) and 398 K in optB88-vdW (solid C), and only the favouring of that solid keeps this from counting. How much of it would form wasn't calculated. At 350 °C rev-vdW-DF2 favours solid C after Rh(C2H4)2(acac), by 0.83 eV an atom. The model keeps such atoms on top, for another dose to remove, so a real film may be less pure, or that solid. In the model all sites are alike, and each fragment and top has the best place that was found, so on this face every site can act as the step's edge, and the terraces have no paths of their own. The precursor's carbon has no sink in the model's main runs, so any that stays shuts the face, and limits the growth by assumption. A lack of deposition by the precursor alone, or a window's upper end, is therefore no sign that it's stable. In the other limit, if its carbon can also become graphite with no barrier, which may be too easy, the precursor alone first goes on depositing at 150 °C in rev-vdW-DF2. Only bare C atoms and chains become graphite, so any other fragments can jam the face, and delay that by over 100 K.", "rev-vdW-DF2": 523.0, "r²SCAN+rVV10": 548.0, "optB88-vdW": 498.0}, {"member": "NH3", "note": "None up to 923 K in RPBE. With shared crowding, 723 K. The cycles already deposit from 573 K in rev-vdW-DF2 (solid C), 573 K in r²SCAN+rVV10 (solid C) and 548 K in optB88-vdW (solid C), and only the favouring of that solid keeps this from counting. How much of it would form wasn't calculated. At 375 °C rev-vdW-DF2 favours solid C after Rh(C2H4)2(acac), by 0.83 eV an atom. The model keeps such atoms on top, for another dose to remove, so a real film may be less pure, or that solid. In the model all sites are alike, and each fragment and top has the best place that was found, so on this face every site can act as the step's edge, and the terraces have no paths of their own. The precursor's carbon has no sink in the model's main runs, so any that stays shuts the face, and limits the growth by assumption. A lack of deposition by the precursor alone, or a window's upper end, is therefore no sign that it's stable. In the other limit, if its carbon can also become graphite with no barrier, which may be too easy, the precursor alone first goes on depositing at 150 °C in rev-vdW-DF2. Only bare C atoms and chains become graphite, so any other fragments can jam the face, and delay that by over 100 K. Near or below the simulated amounts of C*, DFT's layers rebuild the face or react, so their saturation is unsure, and a real face may go on reacting.", "rev-vdW-DF2": 623.0, "r²SCAN+rVV10": 648.0, "optB88-vdW": 623.0}, {"member": "O2", "note": "None up to 923 K in RPBE. With shared crowding, 698 K. The cycles already deposit from 373 K in rev-vdW-DF2 (solid C) and 348 K in optB88-vdW (solid C), and only the favouring of that solid keeps this from counting. How much of it would form wasn't calculated. At 275 °C rev-vdW-DF2 favours solid C after Rh(C2H4)2(acac), by 0.89 eV an atom; and RhO2 after O2, by 0.46 eV an atom. The model keeps such atoms on top, for another dose to remove, so a real film may be less pure, or that solid. In the model all sites are alike, and each fragment and top has the best place that was found, so on this face every site can act as the step's edge, and the terraces have no paths of their own. The precursor's carbon has no sink in the model's main runs, so any that stays shuts the face, and limits the growth by assumption. A lack of deposition by the precursor alone, or a window's upper end, is therefore no sign that it's stable. In the other limit, if its carbon can also become graphite with no barrier, which may be too easy, the precursor alone first goes on depositing at 150 °C in rev-vdW-DF2. Only bare C atoms and chains become graphite, so any other fragments can jam the face, and delay that by over 100 K. RhO2 leaves as fast as its vapour pressure in the model allows at 350 to 425 °C in RPBE. That rate is an upper bound, and the pressure can be several powers of ten off, so any etching, onset or end of growth there is unsure. Up to 400 °C the film is etched as RhO2 in only some functionals (375 to 400 °C in RPBE), so that may be their error. At 375 °C that gas's vapour pressure is about 1e-17 Pa in rev-vdW-DF2, 1e-23 Pa in r²SCAN+rVV10, 1e-18 Pa in optB88-vdW and 1e-5 Pa in RPBE. In rev-vdW-DF2 at 75 to 150 and 325 to 650 °C the cycles leave over 1.5 units of adsorbed oxide on each nm². It's crowded by its footprint, a rough rule on which the growth can depend strongly. Near or below the simulated amounts of C* and O*, DFT's layers rebuild the face or react, so their saturation is unsure, and a real face may go on reacting.", "rev-vdW-DF2": 398.0, "r²SCAN+rVV10": 398.0, "optB88-vdW": 373.0}, {"member": "O2 and then H2", "note": "None up to 923 K in RPBE. With shared crowding, 398 K. At 250 °C rev-vdW-DF2 favours solid C after Rh(C2H4)2(acac), by 0.89 eV an atom; and RhO2 after O2, by 0.48 eV an atom. The model keeps such atoms on top, for another dose to remove, so a real film may be less pure, or that solid. In the model all sites are alike, and each fragment and top has the best place that was found, so on this face every site can act as the step's edge, and the terraces have no paths of their own. The precursor's carbon has no sink in the model's main runs, so any that stays shuts the face, and limits the growth by assumption. A lack of deposition by the precursor alone, or a window's upper end, is therefore no sign that it's stable. In the other limit, if its carbon can also become graphite with no barrier, which may be too easy, the precursor alone first goes on depositing at 150 °C in rev-vdW-DF2. Only bare C atoms and chains become graphite, so any other fragments can jam the face, and delay that by over 100 K. RhO2 leaves as fast as its vapour pressure in the model allows at 350 to 425 °C in RPBE. That rate is an upper bound, and the pressure can be several powers of ten off, so any etching, onset or end of growth there is unsure. At 50 °C in RPBE the cycles don't settle, but swing, and their mean is given. Such swings need the model's uniform layer, and may not be real. Up to 400 °C the film is etched as RhO2 in only some functionals (375 to 400 °C in RPBE), so that may be their error. At 375 °C that gas's vapour pressure is about 1e-17 Pa in rev-vdW-DF2, 1e-23 Pa in r²SCAN+rVV10, 1e-18 Pa in optB88-vdW and 1e-5 Pa in RPBE. Near or below the simulated amounts of C* and O*, DFT's layers rebuild the face or react, so their saturation is unsure, and a real face may go on reacting.", "rev-vdW-DF2": 348.0, "r²SCAN+rVV10": 348.0, "optB88-vdW": 348.0}, {"member": "O3", "note": "None up to 923 K in RPBE. With shared crowding, 698 K. The cycles already deposit from 398 K in r²SCAN+rVV10 (solid RhO2), and only the favouring of that solid keeps this from counting. How much of it would form wasn't calculated. At 250 °C rev-vdW-DF2 favours solid C after Rh(C2H4)2(acac), by 0.89 eV an atom; and RhO2 after O3, by 1.07 eV an atom. The model keeps such atoms on top, for another dose to remove, so a real film may be less pure, or that solid. In the model all sites are alike, and each fragment and top has the best place that was found, so on this face every site can act as the step's edge, and the terraces have no paths of their own. The precursor's carbon has no sink in the model's main runs, so any that stays shuts the face, and limits the growth by assumption. A lack of deposition by the precursor alone, or a window's upper end, is therefore no sign that it's stable. In the other limit, if its carbon can also become graphite with no barrier, which may be too easy, the precursor alone first goes on depositing at 150 °C in rev-vdW-DF2. Only bare C atoms and chains become graphite, so any other fragments can jam the face, and delay that by over 100 K. RhO2 leaves as fast as its vapour pressure in the model allows at 375 to 650 °C in RPBE. That rate is an upper bound, and the pressure can be several powers of ten off, so any etching, onset or end of growth there is unsure. At 75 °C in rev-vdW-DF2 the cycles don't settle, but swing, and their mean is given. Such swings need the model's uniform layer, and may not be real. Up to 400 °C the film is etched as RhO2 in only some functionals (375 to 400 °C in RPBE), so that may be their error. At 375 °C that gas's vapour pressure is about 1e-17 Pa in rev-vdW-DF2, 1e-23 Pa in r²SCAN+rVV10, 1e-18 Pa in optB88-vdW and 1e-5 Pa in RPBE. In rev-vdW-DF2 at 50 to 225 and 325 to 650 °C the cycles leave over 1.5 units of adsorbed oxide on each nm². It's crowded by its footprint, a rough rule on which the growth can depend strongly. Near or below the simulated amounts of C* and O*, DFT's layers rebuild the face or react, so their saturation is unsure, and a real face may go on reacting.", "rev-vdW-DF2": 348.0, "r²SCAN+rVV10": 423.0, "optB88-vdW": 348.0}, {"member": "O3 and then H2", "note": "None up to 923 K in RPBE. Perhaps lower in optB88-vdW. With shared crowding, 373 K. At 250 °C rev-vdW-DF2 favours solid C after Rh(C2H4)2(acac), by 0.89 eV an atom; and RhO2 after O3, by 1.07 eV an atom. The model keeps such atoms on top, for another dose to remove, so a real film may be less pure, or that solid. In the model all sites are alike, and each fragment and top has the best place that was found, so on this face every site can act as the step's edge, and the terraces have no paths of their own. The precursor's carbon has no sink in the model's main runs, so any that stays shuts the face, and limits the growth by assumption. A lack of deposition by the precursor alone, or a window's upper end, is therefore no sign that it's stable. In the other limit, if its carbon can also become graphite with no barrier, which may be too easy, the precursor alone first goes on depositing at 150 °C in rev-vdW-DF2. Only bare C atoms and chains become graphite, so any other fragments can jam the face, and delay that by over 100 K. RhO2 leaves as fast as its vapour pressure in the model allows at 375 to 650 °C in RPBE. That rate is an upper bound, and the pressure can be several powers of ten off, so any etching, onset or end of growth there is unsure. At 50 °C in optB88-vdW the cycles don't settle, but swing, and their mean is given. Such swings need the model's uniform layer, and may not be real. Up to 400 °C the film is etched as RhO2 in only some functionals (375 to 400 °C in RPBE), so that may be their error. At 375 °C that gas's vapour pressure is about 1e-17 Pa in rev-vdW-DF2, 1e-23 Pa in r²SCAN+rVV10, 1e-18 Pa in optB88-vdW and 1e-5 Pa in RPBE. Near or below the simulated amounts of C* and O*, DFT's layers rebuild the face or react, so their saturation is unsure, and a real face may go on reacting.", "rev-vdW-DF2": 348.0, "r²SCAN+rVV10": 348.0, "optB88-vdW": 323.0}, {"member": "Si2H6", "note": "None up to 923 K in rev-vdW-DF2, r²SCAN+rVV10, optB88-vdW and RPBE. In the model all sites are alike, and each fragment and top has the best place that was found, so on this face every site can act as the step's edge, and the terraces have no paths of their own. The precursor's carbon has no sink in the model's main runs, so any that stays shuts the face, and limits the growth by assumption. A lack of deposition by the precursor alone, or a window's upper end, is therefore no sign that it's stable. In the other limit, if its carbon can also become graphite with no barrier, which may be too easy, the precursor alone first goes on depositing at 150 °C in rev-vdW-DF2. Only bare C atoms and chains become graphite, so any other fragments can jam the face, and delay that by over 100 K. Near or below the simulated amounts of C* and Si*, DFT's layers rebuild the face or react, so their saturation is unsure, and a real face may go on reacting."}, {"member": "SiH4", "note": "None up to 923 K in rev-vdW-DF2, r²SCAN+rVV10, optB88-vdW and RPBE. In the model all sites are alike, and each fragment and top has the best place that was found, so on this face every site can act as the step's edge, and the terraces have no paths of their own. The precursor's carbon has no sink in the model's main runs, so any that stays shuts the face, and limits the growth by assumption. A lack of deposition by the precursor alone, or a window's upper end, is therefore no sign that it's stable. In the other limit, if its carbon can also become graphite with no barrier, which may be too easy, the precursor alone first goes on depositing at 150 °C in rev-vdW-DF2. Only bare C atoms and chains become graphite, so any other fragments can jam the face, and delay that by over 100 K. Near or below the simulated amounts of C* and Si*, DFT's layers rebuild the face or react, so their saturation is unsure, and a real face may go on reacting."}], "agreement": {"margin": 25.0, "all methods": {"on_each_member's_sign": {"agree": 9, "disagree": 0}, "on_each_pair's_order": {"agree": 25, "disagree": 2, "too_close_to_tell": 9}}, "r²SCAN+rVV10 against rev-vdW-DF2": {"on_each_member's_sign": {"agree": 9, "disagree": 0}, "on_each_pair's_order": {"agree": 27, "disagree": 1, "too_close_to_tell": 8}, "mean_difference": 8.33, "mean_absolute_difference_as_percent_of_the_mean_size": 5.5, "mean_absolute_difference_in_changes_between_members_as_percent_of_their_mean_size": 33.0}, "optB88-vdW against rev-vdW-DF2": {"on_each_member's_sign": {"agree": 9, "disagree": 0}, "on_each_pair's_order": {"agree": 28, "disagree": 0, "too_close_to_tell": 8}, "mean_difference": -8.33, "mean_absolute_difference_as_percent_of_the_mean_size": 3.1, "mean_absolute_difference_in_changes_between_members_as_percent_of_their_mean_size": 15.4}}}, {"quantity": "the width of the film's window of self-limited growth up to 400 °C, in K (25 for each temperature in it)", "methods_and_checks": ["Our own mean-field simulations of thermal ALD on one face of the film, every 25 °C from 50 to 650 °C, with rate constants from plane-wave DFT: rev-vdW-DF2's structures and vibrations, and each functional's single points. Doses are 10 Pa of the precursor for 2 s and 100 Pa of each co-reactant for 10 s. optB88-vdW is close kin to rev-vdW-DF2, and RPBE has no dispersion, which can give a molecule a false barrier to landing. The model has only the film's own surface and buries free carbon only where a quantity says so, so it can miss the decomposition that ends a real window. It assumes that by-products never return, so that an uphill cycle can run, that a dose of Si or B limits itself, and that just one layer of a compound film can react in a cycle, and mixes freely. It also assumes that H and a co-reactant's own species don't crowd the precursor's, though in DFT's layers they do. Many windows rest on that, so a note gives rev-vdW-DF2's value with shared crowding where it differs. Each cycle has its own list of steps, whose choice can change a carbon-bearing precursor's growth hundreds of times, and decide whether there is any. A full layer can jam, since a step's products need their whole size in it, which can give a false lack of growth. Growth can be very sensitive to those sizes: making one residue 7% smaller cut one cycle's a hundredfold, and giving fragments that differ only in H their own sizes, in place of one, moved some onsets by over 200 K, in several functionals alike. Growth counts as the film's where it's near its composition, the precursor doesn't go on depositing with its residues, and no one foreign solid stays favoured, with over one atom a nm² of its foreign elements on the face, through all the doses (in unlimited growth, the precursor's) of the last cycle, or of most of the last ones where they swing. One usually is after some dose, so a real film may be impure. Growth doesn't count as self-limited where a longer dose of the precursor, or of a co-reactant with Al or Zn, was found to raise the deposit steeply, to several layers. All four functionals put every checked deposition from a halide, a carbonyl or RuO4 too far uphill, by about half of its enthalpy's mean size, so a lack of growth, or etching, may be false even where they agree. This model missed our pass mark against published processes (70% of each outcome right, and temperatures within 50 K, better than guessing their median and 75% in order). So did an earlier version, whose cases guided its changes. It ran at its own doses, on flat faces, and is fitted to no case, but wasn't built blind to any. Growth counted, self-limited or not, at any temperature that the paper tried, unless one foreign solid stayed favoured. The figures are rev-vdW-DF2's. Its new cases are too few for a pass. Of 6 processes that grew the metal, it grew it in 3, but all of those are just old cases with one more dose. In 6 that grew an oxide or a nitride, it grew no metal, but nothing else either. For 7 precursors, its temperatures of decomposition were a mean 219 K from the published ones (42% of the absolute temperature; +162 K with its sign), or 120 K (23%; +40 K) if their carbon can become graphite, against 85 K for guessing their median. Many of the published ones are only upper bounds, and one is disputed. On the old cases, which are no test of the changes, it grew the metal in 19 of the 24 that did (RPBE in 4, and rev-vdW-DF2 in 2 if every adsorbate crowds every other), and wrongly in 3 of the 11 that didn't. It was off by 78 K (16%; +58 K) in 18 lowest reported temperatures of growth, against 47 K for guessing, and by 267 K (50%; +255 K) in 8 of decomposition, or 126 K (24%; +37 K) with graphite, against 86 K. Temperatures outside 50 to 650 °C count as those ends, and without graphite 9 of the 15 precursors didn't decompose below 650 °C. Most of the processes that grew the metal burn the ligands of Ru, Rh or Ir, and none confirms the model's growth from a chloride, or of a silicide or an aluminide. The model also missed our pass mark on published processes for Co, Cu, Ni, Pt, W and four nitrides, with no silicide or aluminide among them. They were listed beforehand, but the model was then changed after runs on closely related cycles, and a few weren't calculated. In rev-vdW-DF2 it grew the metal in 13 of 15 that did (7 if every adsorbate crowds every other, and 4 in RPBE), though two of those were only a Cu precursor's own decomposition. The count stayed at 13 until more of nitrogen's steps were added, which made it 14, but that came after these results had been seen, so the gain is no test. It grew the metal in just 2 of 12 more that had been set aside as poorer tests. It grew a conducting nitride in 2 of 10 that did, and only from 450 °C. Of 28 that gave an oxide, another nitride or nothing, it wrongly grew the conductor in 11 (4 with that crowding), and nothing in 14. With O₂ or O₃ as the only co-reactant, all 12 processes of Co, Cu, Ni and W really gave oxides, but it gave the metal in 7. It was off by a mean 122 K (23% of the absolute temperature; +89 K with its sign) in 11 lowest reported temperatures of growth, most of all on the nitrides, against 79 K for guessing their median. In 11 temperatures of decomposition, many only bounds and none on Cu or Ni, it was off by 264 K (51%; +264 K), or 135 K (26%; +84 K) with graphite, against 66 K. Those figures count as 650 °C the 2 that didn't grow below that, and the 7 that didn't decompose (1 with graphite)."], "members": [{"member": "Al(CH3)3", "note": "In the model all sites are alike, and each fragment and top has the best place that was found, so on this face every site can act as the step's edge, and the terraces have no paths of their own. The precursor's carbon has no sink in the model's main runs, so any that stays shuts the face, and limits the growth by assumption. A lack of deposition by the precursor alone, or a window's upper end, is therefore no sign that it's stable. In the other limit, if its carbon can also become graphite with no barrier, which may be too easy, the precursor alone first goes on depositing at 150 °C in rev-vdW-DF2. Only bare C atoms and chains become graphite, so any other fragments can jam the face, and delay that by over 100 K. Near or below the simulated amounts of C*, DFT's layers rebuild the face or react, so their saturation is unsure, and a real face may go on reacting.", "rev-vdW-DF2": 0.0, "r²SCAN+rVV10": 0.0, "optB88-vdW": 0.0, "RPBE": 0.0}, {"member": "B2H6", "note": "In the model all sites are alike, and each fragment and top has the best place that was found, so on this face every site can act as the step's edge, and the terraces have no paths of their own. The precursor's carbon has no sink in the model's main runs, so any that stays shuts the face, and limits the growth by assumption. A lack of deposition by the precursor alone, or a window's upper end, is therefore no sign that it's stable. In the other limit, if its carbon can also become graphite with no barrier, which may be too easy, the precursor alone first goes on depositing at 150 °C in rev-vdW-DF2. Only bare C atoms and chains become graphite, so any other fragments can jam the face, and delay that by over 100 K. Near or below the simulated amounts of B* and C*, DFT's layers rebuild the face or react, so their saturation is unsure, and a real face may go on reacting.", "rev-vdW-DF2": 0.0, "r²SCAN+rVV10": 0.0, "optB88-vdW": 0.0, "RPBE": 0.0}, {"member": "CH3OH", "note": "In the model all sites are alike, and each fragment and top has the best place that was found, so on this face every site can act as the step's edge, and the terraces have no paths of their own. The precursor's carbon has no sink in the model's main runs, so any that stays shuts the face, and limits the growth by assumption. A lack of deposition by the precursor alone, or a window's upper end, is therefore no sign that it's stable. In the other limit, if its carbon can also become graphite with no barrier, which may be too easy, the precursor alone first goes on depositing at 150 °C in rev-vdW-DF2. Only bare C atoms and chains become graphite, so any other fragments can jam the face, and delay that by over 100 K. Near or below the simulated amounts of C*, DFT's layers rebuild the face or react, so their saturation is unsure, and a real face may go on reacting.", "rev-vdW-DF2": 0.0, "r²SCAN+rVV10": 0.0, "optB88-vdW": 0.0, "RPBE": 0.0}, {"member": "H2", "note": "With shared crowding, 250 K. The precursor's own deposition leaves 0 K of rev-vdW-DF2's window if its carbon can also become graphite with no barrier. At 275 °C rev-vdW-DF2 favours solid C after Rh(C2H4)2(acac), by 0.89 eV an atom. The model keeps such atoms on top, for another dose to remove, so a real film may be less pure, or that solid. In the model all sites are alike, and each fragment and top has the best place that was found, so on this face every site can act as the step's edge, and the terraces have no paths of their own. The precursor's carbon has no sink in the model's main runs, so any that stays shuts the face, and limits the growth by assumption. A lack of deposition by the precursor alone, or a window's upper end, is therefore no sign that it's stable. In the other limit, if its carbon can also become graphite with no barrier, which may be too easy, the precursor alone first goes on depositing at 150 °C in rev-vdW-DF2. Only bare C atoms and chains become graphite, so any other fragments can jam the face, and delay that by over 100 K. At 100 °C in optB88-vdW the cycles don't settle, but swing, and their mean is given. Such swings need the model's uniform layer, and may not be real. Near or below the simulated amounts of C*, DFT's layers rebuild the face or react, so their saturation is unsure, and a real face may go on reacting.", "rev-vdW-DF2": 275.0, "r²SCAN+rVV10": 275.0, "optB88-vdW": 250.0, "RPBE": 0.0}, {"member": "H2O", "note": "With shared crowding, 0 K. The precursor's own deposition leaves 0 K of rev-vdW-DF2's window if its carbon can also become graphite with no barrier. At 300 °C rev-vdW-DF2 favours solid C after Rh(C2H4)2(acac), by 0.88 eV an atom. The model keeps such atoms on top, for another dose to remove, so a real film may be less pure, or that solid. In the model all sites are alike, and each fragment and top has the best place that was found, so on this face every site can act as the step's edge, and the terraces have no paths of their own. The precursor's carbon has no sink in the model's main runs, so any that stays shuts the face, and limits the growth by assumption. A lack of deposition by the precursor alone, or a window's upper end, is therefore no sign that it's stable. In the other limit, if its carbon can also become graphite with no barrier, which may be too easy, the precursor alone first goes on depositing at 150 °C in rev-vdW-DF2. Only bare C atoms and chains become graphite, so any other fragments can jam the face, and delay that by over 100 K. Near or below the simulated amounts of C*, DFT's layers rebuild the face or react, so their saturation is unsure, and a real face may go on reacting.", "rev-vdW-DF2": 225.0, "r²SCAN+rVV10": 225.0, "optB88-vdW": 250.0, "RPBE": 0.0}, {"member": "HCOOH", "note": "With shared crowding, 125 K. The precursor's own deposition leaves 0 K of rev-vdW-DF2's window if its carbon can also become graphite with no barrier. At 375 °C rev-vdW-DF2 favours solid C after Rh(C2H4)2(acac), by 0.84 eV an atom. The model keeps such atoms on top, for another dose to remove, so a real film may be less pure, or that solid. In the model all sites are alike, and each fragment and top has the best place that was found, so on this face every site can act as the step's edge, and the terraces have no paths of their own. The precursor's carbon has no sink in the model's main runs, so any that stays shuts the face, and limits the growth by assumption. A lack of deposition by the precursor alone, or a window's upper end, is therefore no sign that it's stable. In the other limit, if its carbon can also become graphite with no barrier, which may be too easy, the precursor alone first goes on depositing at 150 °C in rev-vdW-DF2. Only bare C atoms and chains become graphite, so any other fragments can jam the face, and delay that by over 100 K.", "rev-vdW-DF2": 100.0, "r²SCAN+rVV10": 75.0, "optB88-vdW": 100.0, "RPBE": 0.0}, {"member": "N2H4", "note": "With shared crowding, 50 K. The precursor's own deposition leaves 0 K of rev-vdW-DF2's window if its carbon can also become graphite with no barrier. At 350 °C rev-vdW-DF2 favours solid C after Rh(C2H4)2(acac), by 0.83 eV an atom. The model keeps such atoms on top, for another dose to remove, so a real film may be less pure, or that solid. In the model all sites are alike, and each fragment and top has the best place that was found, so on this face every site can act as the step's edge, and the terraces have no paths of their own. The precursor's carbon has no sink in the model's main runs, so any that stays shuts the face, and limits the growth by assumption. A lack of deposition by the precursor alone, or a window's upper end, is therefore no sign that it's stable. In the other limit, if its carbon can also become graphite with no barrier, which may be too easy, the precursor alone first goes on depositing at 150 °C in rev-vdW-DF2. Only bare C atoms and chains become graphite, so any other fragments can jam the face, and delay that by over 100 K.", "rev-vdW-DF2": 150.0, "r²SCAN+rVV10": 150.0, "optB88-vdW": 150.0, "RPBE": 0.0}, {"member": "NH3", "note": "With shared crowding, 0 K. The precursor's own deposition leaves 0 K of rev-vdW-DF2's window if its carbon can also become graphite with no barrier. At 375 °C rev-vdW-DF2 favours solid C after Rh(C2H4)2(acac), by 0.83 eV an atom. The model keeps such atoms on top, for another dose to remove, so a real film may be less pure, or that solid. In the model all sites are alike, and each fragment and top has the best place that was found, so on this face every site can act as the step's edge, and the terraces have no paths of their own. The precursor's carbon has no sink in the model's main runs, so any that stays shuts the face, and limits the growth by assumption. A lack of deposition by the precursor alone, or a window's upper end, is therefore no sign that it's stable. In the other limit, if its carbon can also become graphite with no barrier, which may be too easy, the precursor alone first goes on depositing at 150 °C in rev-vdW-DF2. Only bare C atoms and chains become graphite, so any other fragments can jam the face, and delay that by over 100 K. Near or below the simulated amounts of C*, DFT's layers rebuild the face or react, so their saturation is unsure, and a real face may go on reacting.", "rev-vdW-DF2": 75.0, "r²SCAN+rVV10": 50.0, "optB88-vdW": 75.0, "RPBE": 0.0}, {"member": "O2", "note": "With shared crowding, 0 K. The precursor's own deposition leaves 50 K of rev-vdW-DF2's window if its carbon can also become graphite with no barrier. At 275 °C rev-vdW-DF2 favours solid C after Rh(C2H4)2(acac), by 0.89 eV an atom; and RhO2 after O2, by 0.46 eV an atom. The model keeps such atoms on top, for another dose to remove, so a real film may be less pure, or that solid. In the model all sites are alike, and each fragment and top has the best place that was found, so on this face every site can act as the step's edge, and the terraces have no paths of their own. The precursor's carbon has no sink in the model's main runs, so any that stays shuts the face, and limits the growth by assumption. A lack of deposition by the precursor alone, or a window's upper end, is therefore no sign that it's stable. In the other limit, if its carbon can also become graphite with no barrier, which may be too easy, the precursor alone first goes on depositing at 150 °C in rev-vdW-DF2. Only bare C atoms and chains become graphite, so any other fragments can jam the face, and delay that by over 100 K. RhO2 leaves as fast as its vapour pressure in the model allows at 350 to 425 °C in RPBE. That rate is an upper bound, and the pressure can be several powers of ten off, so any etching, onset or end of growth there is unsure. Up to 400 °C the film is etched as RhO2 in only some functionals (375 to 400 °C in RPBE), so that may be their error. At 375 °C that gas's vapour pressure is about 1e-17 Pa in rev-vdW-DF2, 1e-23 Pa in r²SCAN+rVV10, 1e-18 Pa in optB88-vdW and 1e-5 Pa in RPBE. In rev-vdW-DF2 at 75 to 150 and 325 to 650 °C the cycles leave over 1.5 units of adsorbed oxide on each nm². It's crowded by its footprint, a rough rule on which the growth can depend strongly. Near or below the simulated amounts of C* and O*, DFT's layers rebuild the face or react, so their saturation is unsure, and a real face may go on reacting.", "rev-vdW-DF2": 300.0, "r²SCAN+rVV10": 300.0, "optB88-vdW": 325.0, "RPBE": 0.0}, {"member": "O2 and then H2", "note": "With shared crowding, 300 K. The precursor's own deposition leaves 75 K of rev-vdW-DF2's window if its carbon can also become graphite with no barrier. At 250 °C rev-vdW-DF2 favours solid C after Rh(C2H4)2(acac), by 0.89 eV an atom; and RhO2 after O2, by 0.48 eV an atom. The model keeps such atoms on top, for another dose to remove, so a real film may be less pure, or that solid. In the model all sites are alike, and each fragment and top has the best place that was found, so on this face every site can act as the step's edge, and the terraces have no paths of their own. The precursor's carbon has no sink in the model's main runs, so any that stays shuts the face, and limits the growth by assumption. A lack of deposition by the precursor alone, or a window's upper end, is therefore no sign that it's stable. In the other limit, if its carbon can also become graphite with no barrier, which may be too easy, the precursor alone first goes on depositing at 150 °C in rev-vdW-DF2. Only bare C atoms and chains become graphite, so any other fragments can jam the face, and delay that by over 100 K. RhO2 leaves as fast as its vapour pressure in the model allows at 350 to 425 °C in RPBE. That rate is an upper bound, and the pressure can be several powers of ten off, so any etching, onset or end of growth there is unsure. At 50 °C in RPBE the cycles don't settle, but swing, and their mean is given. Such swings need the model's uniform layer, and may not be real. Up to 400 °C the film is etched as RhO2 in only some functionals (375 to 400 °C in RPBE), so that may be their error. At 375 °C that gas's vapour pressure is about 1e-17 Pa in rev-vdW-DF2, 1e-23 Pa in r²SCAN+rVV10, 1e-18 Pa in optB88-vdW and 1e-5 Pa in RPBE. Near or below the simulated amounts of C* and O*, DFT's layers rebuild the face or react, so their saturation is unsure, and a real face may go on reacting.", "rev-vdW-DF2": 350.0, "r²SCAN+rVV10": 325.0, "optB88-vdW": 350.0, "RPBE": 0.0}, {"member": "O3", "note": "With shared crowding, 0 K. The precursor's own deposition leaves 75 K of rev-vdW-DF2's window if its carbon can also become graphite with no barrier. At 250 °C rev-vdW-DF2 favours solid C after Rh(C2H4)2(acac), by 0.89 eV an atom; and RhO2 after O3, by 1.07 eV an atom. The model keeps such atoms on top, for another dose to remove, so a real film may be less pure, or that solid. In the model all sites are alike, and each fragment and top has the best place that was found, so on this face every site can act as the step's edge, and the terraces have no paths of their own. The precursor's carbon has no sink in the model's main runs, so any that stays shuts the face, and limits the growth by assumption. A lack of deposition by the precursor alone, or a window's upper end, is therefore no sign that it's stable. In the other limit, if its carbon can also become graphite with no barrier, which may be too easy, the precursor alone first goes on depositing at 150 °C in rev-vdW-DF2. Only bare C atoms and chains become graphite, so any other fragments can jam the face, and delay that by over 100 K. RhO2 leaves as fast as its vapour pressure in the model allows at 375 to 650 °C in RPBE. That rate is an upper bound, and the pressure can be several powers of ten off, so any etching, onset or end of growth there is unsure. At 75 °C in rev-vdW-DF2 the cycles don't settle, but swing, and their mean is given. Such swings need the model's uniform layer, and may not be real. Up to 400 °C the film is etched as RhO2 in only some functionals (375 to 400 °C in RPBE), so that may be their error. At 375 °C that gas's vapour pressure is about 1e-17 Pa in rev-vdW-DF2, 1e-23 Pa in r²SCAN+rVV10, 1e-18 Pa in optB88-vdW and 1e-5 Pa in RPBE. In rev-vdW-DF2 at 50 to 225 and 325 to 650 °C the cycles leave over 1.5 units of adsorbed oxide on each nm². It's crowded by its footprint, a rough rule on which the growth can depend strongly. Near or below the simulated amounts of C* and O*, DFT's layers rebuild the face or react, so their saturation is unsure, and a real face may go on reacting.", "rev-vdW-DF2": 350.0, "r²SCAN+rVV10": 275.0, "optB88-vdW": 350.0, "RPBE": 0.0}, {"member": "O3 and then H2", "note": "With shared crowding, 275 K. The precursor's own deposition leaves 75 K of rev-vdW-DF2's window if its carbon can also become graphite with no barrier. At 250 °C rev-vdW-DF2 favours solid C after Rh(C2H4)2(acac), by 0.89 eV an atom; and RhO2 after O3, by 1.07 eV an atom. The model keeps such atoms on top, for another dose to remove, so a real film may be less pure, or that solid. In the model all sites are alike, and each fragment and top has the best place that was found, so on this face every site can act as the step's edge, and the terraces have no paths of their own. The precursor's carbon has no sink in the model's main runs, so any that stays shuts the face, and limits the growth by assumption. A lack of deposition by the precursor alone, or a window's upper end, is therefore no sign that it's stable. In the other limit, if its carbon can also become graphite with no barrier, which may be too easy, the precursor alone first goes on depositing at 150 °C in rev-vdW-DF2. Only bare C atoms and chains become graphite, so any other fragments can jam the face, and delay that by over 100 K. RhO2 leaves as fast as its vapour pressure in the model allows at 375 to 650 °C in RPBE. That rate is an upper bound, and the pressure can be several powers of ten off, so any etching, onset or end of growth there is unsure. At 50 °C in optB88-vdW the cycles don't settle, but swing, and their mean is given. Such swings need the model's uniform layer, and may not be real. Up to 400 °C the film is etched as RhO2 in only some functionals (375 to 400 °C in RPBE), so that may be their error. At 375 °C that gas's vapour pressure is about 1e-17 Pa in rev-vdW-DF2, 1e-23 Pa in r²SCAN+rVV10, 1e-18 Pa in optB88-vdW and 1e-5 Pa in RPBE. Near or below the simulated amounts of C* and O*, DFT's layers rebuild the face or react, so their saturation is unsure, and a real face may go on reacting.", "rev-vdW-DF2": 350.0, "r²SCAN+rVV10": 325.0, "optB88-vdW": 375.0, "RPBE": 0.0}, {"member": "Si2H6", "note": "In the model all sites are alike, and each fragment and top has the best place that was found, so on this face every site can act as the step's edge, and the terraces have no paths of their own. The precursor's carbon has no sink in the model's main runs, so any that stays shuts the face, and limits the growth by assumption. A lack of deposition by the precursor alone, or a window's upper end, is therefore no sign that it's stable. In the other limit, if its carbon can also become graphite with no barrier, which may be too easy, the precursor alone first goes on depositing at 150 °C in rev-vdW-DF2. Only bare C atoms and chains become graphite, so any other fragments can jam the face, and delay that by over 100 K. Near or below the simulated amounts of C* and Si*, DFT's layers rebuild the face or react, so their saturation is unsure, and a real face may go on reacting.", "rev-vdW-DF2": 0.0, "r²SCAN+rVV10": 0.0, "optB88-vdW": 0.0, "RPBE": 0.0}, {"member": "SiH4", "note": "In the model all sites are alike, and each fragment and top has the best place that was found, so on this face every site can act as the step's edge, and the terraces have no paths of their own. The precursor's carbon has no sink in the model's main runs, so any that stays shuts the face, and limits the growth by assumption. A lack of deposition by the precursor alone, or a window's upper end, is therefore no sign that it's stable. In the other limit, if its carbon can also become graphite with no barrier, which may be too easy, the precursor alone first goes on depositing at 150 °C in rev-vdW-DF2. Only bare C atoms and chains become graphite, so any other fragments can jam the face, and delay that by over 100 K. Near or below the simulated amounts of C* and Si*, DFT's layers rebuild the face or react, so their saturation is unsure, and a real face may go on reacting.", "rev-vdW-DF2": 0.0, "r²SCAN+rVV10": 0.0, "optB88-vdW": 0.0, "RPBE": 0.0}], "agreement": {"margin": 25.0, "all methods but RPBE": {"on_each_member's_sign": {"agree": 9, "disagree": 0, "too_close_to_tell": 5}, "on_each_pair's_order": {"agree": 71, "disagree": 0, "too_close_to_tell": 20}}, "all methods": {"on_each_member's_sign": {"agree": 0, "disagree": 0, "too_close_to_tell": 14}, "on_each_pair's_order": {"agree": 0, "disagree": 0, "too_close_to_tell": 91}}, "r²SCAN+rVV10 against rev-vdW-DF2": {"on_each_member's_sign": {"agree": 9, "disagree": 0, "too_close_to_tell": 5}, "on_each_pair's_order": {"agree": 72, "disagree": 0, "too_close_to_tell": 19}, "mean_difference": -12.5, "mean_absolute_difference_as_percent_of_the_mean_size": 8.0, "mean_absolute_difference_in_changes_between_members_as_percent_of_their_mean_size": 11.4}, "optB88-vdW against rev-vdW-DF2": {"on_each_member's_sign": {"agree": 9, "disagree": 0, "too_close_to_tell": 5}, "on_each_pair's_order": {"agree": 73, "disagree": 0, "too_close_to_tell": 18}, "mean_difference": 3.57, "mean_absolute_difference_as_percent_of_the_mean_size": 4.6, "mean_absolute_difference_in_changes_between_members_as_percent_of_their_mean_size": 7.4}, "RPBE against rev-vdW-DF2": {"on_each_member's_sign": {"agree": 0, "disagree": 0, "too_close_to_tell": 14}, "on_each_pair's_order": {"agree": 0, "disagree": 0, "too_close_to_tell": 91}, "mean_difference": -155.0, "mean_absolute_difference_as_percent_of_the_mean_size": 100.0, "mean_absolute_difference_in_changes_between_members_as_percent_of_their_mean_size": 100.0}}}]}